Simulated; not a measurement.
{"formula": "La2MoO6", "space_group": "C2/c", "property": "elastic stiffness", "method": {"name": "r²SCAN, from the stresses under strains of about 1% with the atoms relaxed, at 0 K", "program": "dft", "known_error": "In our tests of r²SCAN on semiconductors and insulators without moments, the bulk modulus was typically 6% from the measured one (167 crystals), and the shear modulus 4%, mostly too high (57)."}, "notes": ["The constants are the independent ones, in Voigt's notation, with x along a and y in the plane of a and b.", "The first three moduli are a polycrystal's, as Hill's means of Reuss's and Voigt's bounds, and they give the sound speeds and the Debye temperature. The hydrostatic bulk modulus is a single crystal's, in the limit of zero pressure. The minimum conductivity is Cahill's estimate of what vibrations alone would carry in the same solid fully disordered, at high temperature, and isn't the crystal's.", "An elastically stable crystal can still have unstable vibrations.", "The remaining notes are on the crystal's structure and ground state.", "The gap in r²SCAN is typically 20 to 30% too narrow, by our tests."], "values": {"bulk_modulus_GPa": 96.7, "shear_modulus_GPa": 47.2, "young_modulus_GPa": 122, "poisson_ratio": 0.29, "elastically_stable": true, "elastic_constants_GPa": {"C11": 148, "C12": 55.4, "C13": 70.4, "C22": 162, "C23": 67.8, "C33": 186, "C44": 47.3, "C55": 55.0, "C66": 37.4, "C15": 8.1, "C25": 6.9, "C35": 11.4, "C46": 7.4}, "density_g_per_cm3": 5.87, "hydrostatic_bulk_modulus_GPa": 95.2, "bulk_modulus_bounds_GPa": [95.2, 98.2], "shear_modulus_bounds_GPa": [46.3, 48.1], "universal_anisotropy_index": 0.23, "bulk_over_shear_modulus": 2.05, "young_moduli_along_x_y_z_GPa": [114, 130, 140], "linear_compressibilities_along_x_y_z_per_TPa": [4.27, 3.73, 2.49], "longitudinal_sound_speed_km_per_s": 5.22, "transverse_sound_speed_km_per_s": 2.84, "mean_sound_speed_km_per_s": 3.16, "debye_temperature_K": 384, "minimum_lattice_thermal_conductivity_W_per_m_K": 1.0}, "structure": {"cell": {"a": 17.03, "b": 11.637, "c": 5.641, "beta": 107.99}, "sites": [["La", "4e", 0, 0.1132, 0.25], ["La", "4e", 0, 0.6324, 0.25], ["La", "8f", 0.1722, 0.1166, 0.8853], ["Mo", "8f", 0.1533, 0.3561, 0.4414], ["O", "8f", 0.0753, 0.2402, 0.5894], ["O", "8f", 0.0823, 0.4619, 0.4818], ["O", "8f", 0.0932, 0.0144, 0.0785], ["O", "8f", 0.1075, 0.2784, 0.1528], ["O", "8f", 0.2262, 0.2987, 0.7243], ["O", "8f", 0.2284, 0.4432, 0.3626]], "relaxed_in": "r²SCAN", "starting_structure": "a guess, made by putting other elements into another crystal's structure, and relaxing or resizing it with learned potentials"}, "ground_state": {"method": "r²SCAN", "program": "dft", "energy_above_hull_meV_per_atom": 0, "magnetic_order": "none"}, "run_times": {"this_property": ["r²SCAN relaxation in a fixed cell for the elastic constants, 9 runs (36 atoms, 40 k-points): from 22 s (3 steps) to 53 s (7 steps) on 16 vCPUs (AMD EPYC), summing to 5.9 min."]}}